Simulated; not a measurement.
{"formula": "FrK2PdF5", "space_group": "P4/mbm", "property": "Bader charges", "method": {"name": "r²SCAN, with Bader's analysis of the density", "program": "our DFT code", "known_error": "In our tests on over 100 crystals, our DFT code's and VASP's mean charges of an element differed by 0.01 e in the median, and by about 0.3 e at most, in perchlorates, where our DFT code's match a calculation with all the electrons."}, "notes": ["Sites are numbered by element in the order of the structure's list, and are given only where an element's atoms differ by 0.05 e or more.", "A Bader charge is not an oxidation state: in a salt it's usually smaller, and in an alloy it also counts how the atoms share the space.", "Our own script averages the atoms' charges, and gives any maximum of the density on a bond between two like atoms of a non-metal or metalloid to those atoms.", "The values leave out spin–orbit coupling.", "The remaining notes are on the crystal's structure and ground state.", "Nearly all the compounds of Fr from which the hull is built are copies of like elements' compounds, so a missing competing phase is likelier than usual.", "In our tests on compounds of Rh, Ir, Pd, Pt or Au with oxygen or a halogen, the gap in r²SCAN was typically 30 to 50% narrower than HSE06's, which may itself be too wide.", "With spin–orbit coupling a gap in r²SCAN is usually too narrow, so it needn't be nearer the real one than the gap without."], "values": {"mean_charges_e": {"Fr": 0.92, "K": 0.89, "Pd": 1.04, "F": -0.75}, "charges_of_unlike_sites_e": {"F1": -0.88, "F2": -0.71}, "mean_basin_volumes_Å3": {"Fr": 36.5, "K": 18.7, "Pd": 19.1, "F": 15.4}}, "structure": {"cell": {"a": 7.39, "c": 6.225}, "sites": [["Fr", "2a", 0, 0, 0], ["K", "4h", 0.1765, 0.6765, 0.5], ["Pd", "2d", 0, 0.5, 0], ["F", "2b", 0, 0, 0.5], ["F", "8k", 0.3703, 0.8703, 0.2286]], "relaxed_in": "r²SCAN", "starting_structure": "a guess, made by putting other elements into another crystal's structure, with its cell estimated from like compounds, by learned potentials and a fit to DFT's volumes"}, "ground_state": {"method": "r²SCAN", "program": "our DFT code", "energy_above_hull_meV_per_atom": 0, "magnetic_order": "none"}, "run_times": {"this_property": ["Our DFT code, r²SCAN single point with Bader charges (18 atoms, 108 k-points): 32 s on 4 vCPUs (Intel Xeon)."]}}